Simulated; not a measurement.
{"property": "local vibrational modes of a defect", "host": "β-Si₃N₄", "formula": "Si3N4", "defect": "C on a site of N paired with C on a site of Si", "symbol": "C_N–C_Si", "charge": "0", "space_group_of_the_host": "P6_3/m", "series": ["Local modes of C on a site of N paired with another defect, in β-Si₃N₄", "Local modes of C_N–C_Si in β-Si₃N₄, by charge", "Local modes of C_N–C_Si(0) across hosts"], "method": "Every value is calculated by DFT, and not measured, in the plane-wave PAW program VASP 6.6.1, and is in the meta-GGA r²SCAN unless it's under another method's name. The cell has 84 sites, on the lattice of r²SCAN in our DFT code, with one mean-value k-point, a cutoff of 500 eV and the PAW files C_GW_new, N_GW_new and Si. Each run began with a rough one in PBEsol. The form and spin that it starts from were the lowest at this charge in HSE06, in a search of many sites, shapes and spins in our DFT code, on an earlier build, in which this charge is stable for some Fermi levels. That leaves out states whose carrier spreads into the host's bands. Such a search misses a lower form in about 4% of cases. r²SCAN relaxed that start, and moved each light atom (C#2 and C#1) by ±0.02 Å along three axes. The other force constants began as the perfect supercell's in r²SCAN, with guessed springs for new bonds. Those that a local mode needs were then calculated, by further moves along it, until at least 95% of it lay along calculated moves. That analysis is by our own code. To compare methods, the screened hybrid HSE06 and the GGAs PBEsol and RPBE were each set to relax the defect in that cell, and to move it there along the highest of those modes, up to three (only the highest of a degenerate set), allowing for a small change in their shape. All keep that one lattice. Each method's own would change its values. There is no dispersion term, spin–orbit coupling, temperature or zero-point expansion of the lattice.", "lab_check": "For modes of heavier atoms, r²SCAN passed a check against 45 measured lines in semiconductors, with none in an oxide. It found no mode for one. Its harmonic values of the rest were 2.0% off on average and 9% at worst, and its changes between defects in one host were 8% off, with the right sign in 269 of the 270 that were over 3%. HSE06 was about 2% off, and PBEsol and RPBE 3 to 4% too low. Over both H and heavier atoms, 45 isotope shifts were 4.6% off. Most of the measured lines were read in abstracts, reviews and tables, and no mode in a gap of the host's bands was among them.", "known_error": "In 95 defects in oxides, nitrides and other crystals with wide gaps, a cell of about twice this size changed local modes by 0.5% on average and 2.6% at most, but for one that relaxed otherwise. A 2×2×2 k-mesh changed those of about 120 defects by 0.2% on average and 3% at most. Harder PAW files at 950 eV changed 115 defects' modes by 0.5% on average and 7% at most. Moving every atom changed three defects' by at most 0.2%. A mode near a band's edge can count as local in one cell and not in another, and one can be missed if it's weakly localised, above all in a gap, or if it lies mostly on a displaced neighbour. Under 1,000 cm⁻¹ HSE06's values, which come from its forces, are now and then rough. ", "definitions": "A local mode here lies outside the perfect crystal's phonon bands (over 1% above their top, or in a gap and 2.5% clear of them), and has at least 30% of its kinetic energy on the light atoms and their neighbours. The defect's other atoms may have modes of their own, which are given apart, and only where they were calculated and lie over 2% above the bands. The point group is that of the atoms within about 3 Å of the defect, to 0.05 Å. Modes that it makes degenerate are given as one, at their mean, since the cell's shape and its k-points can split them, and can lower the point group too. Wavenumbers are harmonic unless they're called anharmonic, and are for each element's commonest isotope. Whether a mode shows in infrared absorption or Raman scattering isn't calculated. A light atom's force constants and own wavenumbers are with every other atom held, along its three principal axes, and aren't lines of a spectrum. Its quartiles are those of the wavenumbers among which its kinetic energy along that axis is shared once all atoms move. Inside the host's bands these are rough, since they rest mostly on the perfect crystal's force constants, and are no sharp lines. A small v is a vacancy.", "structure_in_r²SCAN": {"shape": "One C lies on a 3-fold site of N, with 1 C at 1.55 Å and 2 Si at 1.86 Å. One C lies on a 4-fold site of Si, with 1 C at 1.55 Å and 3 N at 1.55 Å. Those two atoms are 1.55 Å apart.", "point_group": "Cs", "atoms_Å": {"C#1": "0.000 0.000 0.000", "C#2": "-0.149 -1.543 -0.001", "N#3": "-0.886 -1.986 1.285", "N#4": "-0.888 -1.979 -1.289", "N#5": "1.264 -2.182 -0.004", "Si#6": "1.646 0.860 -0.009", "Si#7": "-1.408 1.216 0.002"}, "largest_force_left_eV/Å": 0.006}, "electrons_in_r²SCAN": {"net_spin_μB": 1, "moments_in_the_atoms'_spheres_μB": {"C#1": 0.46}, "least_gap_within_one_spin_at_the_k_point_eV": 2.64, "energies_of_other_net_spins_above_it_unrelaxed_eV": {"3 μB": 4.87}}, "top_of_the_host's_phonon_bands_in_r²SCAN": "1121 cm⁻¹, from the force constants of a perfect cell of 168 sites. Those lack the long-range field of the longest longitudinal optical waves, which may lie higher, or in a gap. Without that field a gap among the optical bands can also close, and a mode in it then isn't listed.", "local_modes": [{"r²SCAN_wavenumber_cm⁻¹": 768, "degeneracy": 1, "lies": "in the gap between the host's phonon bands, from 735 to 854 cm⁻¹, but so near them that the longest longitudinal optical waves, which the cell lacks, may reach it", "shares_of_its_kinetic_energy": {"N#4": 0.24, "C#2": 0.2, "N#5": 0.12, "C#1": 0.06, "N#3": 0.05, "Si#7": 0.04}, "moves_for_a_longest_of_1": {"C#1": "-0.28 0.45 -0.09", "C#2": "-0.13 0.57 0.80", "N#3": "0.32 -0.07 -0.29", "N#4": "-0.17 -0.35 -0.92", "N#5": "-0.65 0.13 0.22", "Si#6": "-0.01 -0.09 0.01", "Si#7": "0.18 -0.21 -0.01"}, "changes_of_bonds_with_those_moves": {"C#2–N#3": -0.94, "C#2–N#4": 1.72, "C#1–C#2": -0.13, "C#2–N#5": -0.3, "C#1–Si#7": -0.78}, "direction_of_C#2's_move": "36° from the c axis", "isotopes_in_r²SCAN": [{"change": "¹³C in place of ¹²C at C#2 and C#1", "wavenumber_cm⁻¹": 765, "shift_cm⁻¹": -3.1}, {"change": "¹⁵N in place of ¹⁴N at N#4", "wavenumber_cm⁻¹": 765, "shift_cm⁻¹": -3.2}], "by_method_cm⁻¹": {"r²SCAN": 768, "HSE06": 815, "PBEsol": 796, "RPBE": 789}, "methods'_range_as_%_of_their_mean": 6.0}, {"r²SCAN_wavenumber_cm⁻¹": 766, "degeneracy": 1, "lies": "in the gap between the host's phonon bands, from 735 to 854 cm⁻¹, but so near them that the longest longitudinal optical waves, which the cell lacks, may reach it", "motion": "It mainly stretches N#3–C#2.", "shares_of_its_kinetic_energy": {"N#3": 0.35, "N#5": 0.16, "C#2": 0.15, "C#1": 0.02}, "moves_for_a_longest_of_1": {"C#1": "-0.23 0.11 0.08", "C#2": "0.08 0.16 -0.68", "N#3": "-0.32 -0.28 0.91", "N#4": "0.10 -0.04 0.13", "N#5": "-0.58 0.26 -0.20", "Si#7": "0.10 -0.06 0.00"}, "changes_of_bonds_with_those_moves": {"C#2–N#3": 1.64, "C#2–N#4": -0.62, "C#2–N#5": -0.65, "C#1–Si#6": 0.18, "C#1–Si#7": -0.37}, "isotopes_in_r²SCAN": [{"change": "¹³C in place of ¹²C at C#2 and C#1", "wavenumber_cm⁻¹": 759, "shift_cm⁻¹": -7.1}, {"change": "¹⁵N in place of ¹⁴N at N#3", "wavenumber_cm⁻¹": 756, "shift_cm⁻¹": -10.3}], "by_method_cm⁻¹": {"r²SCAN": 766, "HSE06": 798, "PBEsol": 779, "RPBE": 775}, "methods'_range_as_%_of_their_mean": 4.1}, {"r²SCAN_wavenumber_cm⁻¹": 763, "degeneracy": 1, "lies": "in the gap between the host's phonon bands, from 735 to 854 cm⁻¹, but so near them that the longest longitudinal optical waves, which the cell lacks, may reach it", "shares_of_its_kinetic_energy": {"C#2": 0.23, "N#4": 0.21, "C#1": 0.12, "N#5": 0.06, "N#3": 0.05, "Si#7": 0.05, "Si#6": 0.04}, "moves_for_a_longest_of_1": {"C#1": "-0.05 -0.72 -0.03", "C#2": "0.44 -0.84 0.32", "N#3": "-0.40 0.08 0.15", "N#4": "-0.62 -0.04 -0.63", "N#5": "-0.11 0.43 0.09", "Si#6": "0.13 0.23 -0.01", "Si#7": "-0.14 0.26 0.00"}, "changes_of_bonds_with_those_moves": {"C#2–N#4": 1.07, "C#2–N#5": -1.02, "C#1–Si#6": 0.6, "C#1–Si#7": 0.71}, "direction_of_C#2's_move": "71° from the c axis", "isotopes_in_r²SCAN": [{"change": "¹³C in place of ¹²C at C#2 and C#1", "no_value": "It then mixes with other modes, or no longer counts as local."}, {"change": "¹⁵N in place of ¹⁴N at N#4", "wavenumber_cm⁻¹": 755, "shift_cm⁻¹": -8.3}], "by_method_cm⁻¹": {"r²SCAN": 763, "HSE06": 773, "PBEsol": 752, "RPBE": 754}, "methods'_range_as_%_of_their_mean": 2.7}], "light_atoms_in_r²SCAN": [{"atom": "C#2", "neighbours_Å": {"N#3": 1.547, "N#4": 1.548, "C#1": 1.55, "N#5": 1.551}, "principal_axes": [{"axis": "0.17 0.99 0.00", "force_constant_eV/Å²": 31.6, "own_wavenumber_cm⁻¹": 846, "quartiles_cm⁻¹": [710, 860, 990]}, {"axis": "0.02 0.00 -1.00", "force_constant_eV/Å²": 24.3, "own_wavenumber_cm⁻¹": 743, "quartiles_cm⁻¹": [640, 770, 770]}, {"axis": "0.99 -0.17 0.02", "force_constant_eV/Å²": 23.2, "own_wavenumber_cm⁻¹": 726, "quartiles_cm⁻¹": [640, 710, 760]}]}, {"atom": "C#1", "neighbours_Å": {"C#2": 1.55, "Si#6": 1.857, "Si#7": 1.861}, "principal_axes": [{"axis": "-0.17 -0.99 0.00", "force_constant_eV/Å²": 32.8, "own_wavenumber_cm⁻¹": 862, "quartiles_cm⁻¹": [760, 950, 990]}, {"axis": "-0.99 0.17 0.00", "force_constant_eV/Å²": 31.9, "own_wavenumber_cm⁻¹": 850, "quartiles_cm⁻¹": [770, 920, 940]}, {"axis": "0.00 0.00 1.00", "force_constant_eV/Å²": 11.5, "own_wavenumber_cm⁻¹": 509, "quartiles_cm⁻¹": [390, 500, 530]}]}], "bonds_by_method_Å": {"mean from C#2 to N#3, N#4 and N#5": {"r²SCAN": 1.549, "HSE06": 1.538, "PBEsol": 1.535, "RPBE": 1.542}, "C#1–C#2": {"r²SCAN": 1.55, "HSE06": 1.553, "PBEsol": 1.541, "RPBE": 1.546}}, "host_crystal": {"primitive_cell_Å": ["0.0000 0.0000 -2.9061", "3.8027 -6.5865 0.0000", "-7.6055 0.0000 0.0000"], "supercell_matrices": {"84 sites": [[2, 1, 0], [2, -1, -1], [-2, 0, -1]]}}, "run_times": ["r²SCAN relaxation, force constants and local modes, in VASP, in the small cell (84 atoms): 4,354 s on 16 vCPUs (AMD EPYC).", "HSE06 relaxation and displacements, in VASP, in the small cell (84 atoms): 1,716 s on 32 vCPUs (AMD EPYC).", "PBEsol relaxation and displacements, in VASP, in the small cell (84 atoms): 363 s on 16 vCPUs (AMD EPYC).", "RPBE relaxation and displacements, in VASP, in the small cell (84 atoms): 622 s on 16 vCPUs (AMD EPYC).", "r²SCAN single point at another spin, in VASP, in the small cell (84 atoms): 137 s on 16 vCPUs (AMD EPYC)."]}